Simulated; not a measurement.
{"subject": "Segregation of La to the Σ9 (221)[1-10] symmetric tilt boundary of Mo (bcc)", "series": ["Guests at the Σ9 (221)[1-10] symmetric tilt boundary of Mo (bcc), in which the guest changes", "La at the grain boundaries of Mo (bcc), in which the boundary changes", "La at the Σ9 (221)[1-10] symmetric tilt boundary of bcc metals, in which the host changes"], "method": "Plane-wave PAW r²SCAN, at a cutoff of 450 eV, with no spin–orbit coupling, zero-point energy or entropy. The periodic cell has 144 sites and one guest for every 0.89 nm² of the boundary, 9.5 Å from its images. Its size is fixed, and its second boundary, whose atoms are held, is 12.9 Å away. The learned potential PET-MAD proposed forms at the boundary from 30 starts. r²SCAN relaxed 5 of those forms, mostly the likeliest to be lowest. The perfect crystal, in a cell of 128 sites, was searched likewise. The starts had the guest both on sites and in holes, and an atom that it replaces goes to the perfect crystal. A guest beside a vacancy wasn't tried, and a large one may lie lower there. Relaxations ran to 0.015 eV/Å, looser than the program's default, on 4 k-points with a Gaussian smearing of 0.25 eV. Each energy is a single point on 26 k-points, at a smearing of 0.15 eV, with a search for lower electronic states, extrapolated to no smearing. In those the program solves a few k-points and interpolates to the rest, which isn't its default, and the search's trials take a coarser mesh. The other cells' meshes are about as dense. The other methods are such single points on r²SCAN's lowest structures, scaled to their own volume of Mo: PBEsol (300 eV, lengths × 0.9932) and RPBE (300 eV, lengths × 1.008). Neighbours are an element's atoms up to 1.25 times as far as its nearest. A segregation energy is a form's energy less that of the guest's lowest form in the perfect crystal, so a negative one means that the boundary binds it. Whether the guest would dissolve or precipitate isn't tested.", "known_errors": "In our tests on 14 cases in metals, twice the area moved the lowest segregation energy by 0.04 eV on average (6% of the mean size, and at most 0.20 eV), and the change in the work of separation by 0.05 eV on average (5% of the mean size, and at most 0.39 eV). Harder searches on other potentials found a form over 0.05 eV lower, in the bulk or at the boundary, in none of 40 random cases, and on the faces in 1 of 40.", "lab_check": "This sort missed its lab check, of segregation energies in metals. Differences between guests' enthalpies in one metal were off by 0.43 eV, or 139% of their measured size. The median of three of our higher-energy boundaries stood for a polycrystal. Ours is the lowest site's energy at 0 K, while a measurement is made hot, and averages over many sites.", "clean_boundary": {"method": "r²SCAN", "crystal": "bcc", "sigma": 9, "disorientation_deg": 38.94, "energy_J_m2": 2.258, "excess_volume_A": 0.25, "work_of_separation_J_m2": 4.32, "roomiest_hole_radius_A": 2.11, "roomiest_hole_radius_in_the_bulk_A": 1.76, "repeat_in_coincidence_cells": 1, "found_by": "A search of 2,427 trials on interatomic potentials, ranked by the learned PET-MAD, varied the grains' slide, the boundary's number of atoms and its repeat, at the crystal's composition. r²SCAN relaxed the lowest candidates, and this is the lowest of those that ended soundly, or the simplest that ties with it. Another form lies within 3% of its energy."}, "in_the_perfect_crystal": [{"form": "in place of Mo", "r²SCAN": {"site_without_the_guest": {"neighbours": "14 Mo at a mean 2.91 Å", "Voronoi_volume_A3": 15.6}, "guest_to_neighbours_A": {"Mo": [2.79, 2.79, 2.79, 2.79, 2.79, 2.79, 2.79, 2.79, 3.23, 3.23, 3.23, 3.23, 3.23, 3.23]}, "guest_Voronoi_volume_A3": 16.8, "largest_move_of_the_host_A": 0.08, "guest_Bader_charge_e": 0.42}}], "at_the_boundary": [{"form": "in place of Mo, 1.0 Å from the plane (the roomiest site)", "such_places_per_nm2": 3.36, "r²SCAN": {"site_without_the_guest": {"neighbours": "13 Mo at a mean 3.01 Å", "Voronoi_volume_A3": 18.6}, "guest_off_that_site_A": 0.45, "guest_to_neighbours_A": {"Mo": [2.91, 2.91, 2.96, 2.96, 3.01, 3.01, 3.25, 3.29, 3.3, 3.35, 3.38, 3.39, 3.4]}, "guest_Voronoi_volume_A3": 21.2, "largest_move_of_the_host_A": 0.24, "guest_Bader_charge_e": 0.97, "segregation_energy_eV": -3.4}}, {"form": "on a site of Mo, whose atom it has pushed into a hole, 1.0 Å from the plane", "such_places_per_nm2": 3.36, "r²SCAN": {"site_without_the_guest": {"neighbours": "13 Mo at a mean 3.01 Å", "Voronoi_volume_A3": 18.6}, "guest_off_that_site_A": 0.44, "guest_to_neighbours_A": {"Mo": [2.87, 2.9, 2.97, 2.97, 3.01, 3.03, 3.24, 3.29, 3.32, 3.38, 3.38, 3.43, 3.44]}, "guest_Voronoi_volume_A3": 21.3, "largest_move_of_the_host_but_for_the_pushed_atom_A": 0.64, "guest_Bader_charge_e": 0.96, "segregation_energy_eV": -2.86}}, {"form": "in place of Mo, 1.1 Å from the plane", "such_places_per_nm2": 3.36, "r²SCAN": {"site_without_the_guest": {"neighbours": "12 Mo at a mean 2.92 Å", "Voronoi_volume_A3": 17.2}, "guest_off_that_site_A": 0.44, "guest_to_neighbours_A": {"Mo": [2.73, 2.73, 2.88, 2.94, 2.94, 3.13, 3.14, 3.14, 3.16, 3.21, 3.26]}, "guest_Voronoi_volume_A3": 19.5, "largest_move_of_the_host_A": 0.26, "guest_Bader_charge_e": 0.73, "segregation_energy_eV": -1.74}}, {"form": "in place of Mo, 1.8 Å from the plane", "such_places_per_nm2": 3.36, "r²SCAN": {"site_without_the_guest": {"neighbours": "13 Mo at a mean 2.91 Å", "Voronoi_volume_A3": 16.4}, "guest_off_that_site_A": 0.64, "guest_to_neighbours_A": {"Mo": [2.72, 2.73, 2.8, 2.92, 2.92, 3.1, 3.14, 3.17, 3.17, 3.26, 3.28]}, "guest_Voronoi_volume_A3": 19.4, "largest_move_of_the_host_A": 1.1, "guest_Bader_charge_e": 0.74, "segregation_energy_eV": -1.54}}, {"form": "in place of Mo, on the plane (the tightest site)", "such_places_per_nm2": 3.36, "r²SCAN": {"site_without_the_guest": {"neighbours": "10 Mo at a mean 2.74 Å", "Voronoi_volume_A3": 14.9}, "guest_off_that_site_A": 0.88, "guest_to_neighbours_A": {"Mo": [2.4, 2.69, 2.69, 2.76, 2.89]}, "guest_Voronoi_volume_A3": 18.7, "largest_move_of_the_host_A": 0.57, "guest_Bader_charge_e": 0.55, "segregation_energy_eV": -0.38}}], "lowest_form": {"segregation_energy_eV": {"r²SCAN": -3.4, "PBEsol": -3.03, "RPBE": -3.19}, "agreement": "The methods agree on the sign. In r²SCAN, PBEsol and RPBE the boundary binds the guest. They span 0.37 eV, or 11% of the largest."}, "cohesion": {"method": "The cell is parted at the weakest cut that was found for the clean boundary (others may be as weak) by 13 Å of vacuum, with a dipole correction, and relaxed. The change in the work of separation is the guest's energy on the faces less that in its lowest form at the boundary (Rice and Wang's measure), so a positive one strengthens it and a negative one embrittles it. This is ideal brittle parting, with no plasticity, and it matters only as far as the guest gathers there. r²SCAN relaxed 2 of the potential's forms on the faces. Some places that would also draw an added Mo atom out of the perfect crystal aren't counted for an added guest.", "lab_check": "This sort passed its lab check, of the sign of a guest's effect on cohesion in metals. Most of those measurements are loose, and the size of the change is unchecked.", "with_the_guest_in_its_lowest_form_on_or_just_under_either_face": {"form": "in place of Mo, 0.8 Å beyond the outermost plane of a face", "r²SCAN": {"site_without_the_guest": {"neighbours": "6 Mo at a mean 2.74 Å"}, "guest_off_that_site_A": 0.85, "guest_to_neighbours_A": {"Mo": [2.93, 3.22, 3.22, 3.27, 3.4, 3.4, 3.65]}, "largest_move_of_the_host_A": 0.1, "guest_Bader_charge_e": 1.21, "change_in_work_function_eV": -0.7, "segregation_energy_eV": -5.61}, "change_in_work_of_separation_eV_per_guest": {"r²SCAN": -2.21, "PBEsol": -2.16, "RPBE": -2.01}, "at_this_coverage": {"r²SCAN": {"J_m2": -0.4, "percent_of_the_clean_work": -9.2}}, "agreement": "The methods agree on the sign. In r²SCAN, PBEsol and RPBE it lowers the work of separation of the boundary. They span 0.20 eV, or 9% of the largest."}, "with_the_guest_left_where_that_cut_finds_it": {"form": "in place of Mo, in the outermost plane of a face", "r²SCAN": {"site_without_the_guest": {"neighbours": "10 Mo at a mean 2.84 Å"}, "guest_off_that_site_A": 1.01, "guest_to_neighbours_A": {"Mo": [3.0, 3.0, 3.02, 3.02, 3.23, 3.33, 3.45, 3.49]}, "largest_move_of_the_host_A": 0.15, "guest_Bader_charge_e": 1.07, "change_in_work_function_eV": -0.29, "segregation_energy_eV": -4.79}, "change_in_work_of_separation_eV_per_guest": {"r²SCAN": -1.39, "PBEsol": -1.39, "RPBE": -1.26}, "at_this_coverage": {"r²SCAN": {"J_m2": -0.25, "percent_of_the_clean_work": -5.8}}, "agreement": "The methods agree on the sign. In r²SCAN, PBEsol and RPBE it lowers the work of this parting, which isn't the easiest. They span 0.13 eV, or 9% of the largest."}}, "structure": {"about": "The lowest form at the boundary, relaxed in r²SCAN, in Å, from the guest outwards. The boundary is normal to z.", "cell": [[6.684, 6.684, 0.0], [-6.684, 6.684, 0.0], [0.0, 0.0, 25.712]], "atoms": "La 0.00 0.00 0.00; Mo 2.35 -1.72 0.01; Mo -2.35 -1.72 0.01; Mo -2.34 1.22 -1.33; Mo 2.35 1.22 -1.33; Mo 2.34 1.33 1.34; Mo -2.34 1.33 1.34; Mo 0.00 -3.25 0.01; Mo 0.00 -2.32 2.33; Mo 0.00 2.77 -1.80; Mo 0.00 0.52 -3.31; Mo 0.00 -2.44 -2.33; Mo 0.00 0.65 3.33; Mo 0.00 2.87 1.83; Mo 2.22 -0.86 2.77; Mo -2.22 -0.86 2.77; Mo -2.23 -0.99 -2.75; Mo 2.23 -0.99 -2.75; Mo -2.16 3.54 -0.01; Mo 2.16 3.55 -0.01; Mo 4.48 -0.12 0.51; Mo -4.48 -0.12 0.51; Mo -2.25 -3.87 1.77; Mo 2.25 -3.87 1.77; Mo -2.23 1.97 -3.83; Mo 2.24 1.97 -3.83; Mo -2.24 -4.03 -1.70; Mo 2.24 -4.03 -1.70; Mo 2.23 2.11 3.88; Mo -2.24 2.11 3.88; Mo 0.00 5.12 0.02; Mo 0.00 -1.57 4.89; Mo 0.00 -1.74 -4.86; Mo -2.23 4.27 -2.35; Mo 2.23 4.27 -2.35; Mo 2.21 4.40 2.34; Mo -2.21 4.40 2.34; Mo 0.00 -5.41 1.32; Mo 0.00 3.46 -4.37; Mo -4.48 0.49 -3.29; Mo 4.48 0.49 -3.29; Mo -4.48 0.64 3.34; Mo 4.48 0.64 3.34; Mo 0.00 -5.52 -1.33; Mo 0.00 3.63 4.39; Mo 2.24 -3.07 4.38; Mo -2.24 -3.07 4.38; Mo 2.23 -0.27 -5.40; Mo -2.23 -0.27 -5.40; Mo 2.23 -3.23 -4.34; Mo -2.23 -3.23 -4.35; Mo -2.23 -0.09 5.42; Mo 2.23 -0.09 5.42; Mo 0.00 -4.55 3.86; Mo 0.00 1.22 -5.90; Mo 0.00 -4.71 -3.82; Mo 0.00 1.40 5.93; Mo 0.00 5.71 -2.78; Mo 0.00 5.84 2.78; Mo 4.45 -1.57 4.89; Mo -4.45 -1.57 4.89; Mo -4.45 -1.74 -4.88; Mo 4.45 -1.74 -4.88; Mo -2.23 2.71 -6.44; Mo 2.23 2.71 -6.44; Mo -2.23 2.89 6.48; Mo 2.23 2.89 6.48; Mo 0.00 -3.78 6.47; Mo -4.46 1.23 -5.91; Mo 4.46 1.22 -5.91; Mo 0.00 -0.81 7.50; Mo 0.00 -1.01 -7.48; Mo 0.00 -3.97 -6.43; Mo 4.46 1.40 5.94; Mo -4.46 1.40 5.94; Mo 2.23 -2.31 6.99; Mo -2.23 -2.31 6.99; Mo 2.22 -2.49 -6.96; Mo -2.23 -2.49 -6.96; Mo 0.00 4.20 -6.97; Mo 0.00 4.38 6.99; Mo 2.23 0.47 -8.01; Mo -2.23 0.47 -8.01; Mo 2.23 0.67 8.02; Mo -2.23 0.67 8.02; Mo 0.00 6.42 -5.41; Mo 0.00 6.60 5.44; Mo 0.00 1.96 -8.53; Mo -4.45 -1.01 -7.49; Mo 4.46 -1.01 -7.49; Mo 4.45 -0.81 7.51; Mo -4.45 -0.81 7.51; Mo 0.00 2.17 8.57; Mo 0.00 -3.03 9.07; Mo 0.00 -3.22 -9.03; Mo -4.46 1.96 -8.53; Mo 4.46 1.96 -8.53; Mo -4.46 2.17 8.57; Mo 4.46 2.17 8.57; Mo 2.23 3.46 -9.03; Mo -2.23 3.46 -9.03; Mo 2.23 -1.75 -9.59; Mo -2.23 -1.75 -9.59; Mo -2.23 -1.55 9.65; Mo 2.23 -1.55 9.65; Mo 0.00 -6.01 8.03; Mo -2.23 3.65 9.08; Mo 2.23 3.65 9.08; Mo 0.00 -0.06 10.12; Mo 0.00 -6.21 -8.01; Mo 0.00 -0.28 -10.14; Mo 0.00 4.93 -9.59; Mo -2.23 1.37 10.53; Mo 2.23 1.37 10.53; Mo -2.23 1.17 -10.55; Mo 2.23 1.17 -10.55; Mo 0.00 5.14 9.64; Mo -4.45 -0.06 10.12; Mo 4.45 -0.06 10.13; Mo 4.46 -0.28 -10.14; Mo -4.45 -0.27 -10.15; Mo 0.00 2.73 -11.11; Mo 0.00 2.98 11.24; Mo 0.00 -2.22 11.54; Mo 0.00 -5.31 10.53; Mo 0.00 -2.45 -11.60; Mo 0.00 -5.51 -10.55; Mo -2.23 -3.95 -11.11; Mo 2.23 -3.95 -11.11; Mo -2.23 -3.70 11.24; Mo 2.23 -3.70 11.24; Mo -2.23 4.24 -11.60; Mo 2.23 4.24 -11.60; Mo -4.46 -2.22 11.54; Mo 4.46 -2.22 11.54; Mo -2.23 -1.04 -12.41; Mo 2.23 -1.04 -12.41; Mo 0.00 0.47 -12.83; Mo -2.23 1.99 12.85; Mo 2.23 1.99 12.85; Mo -4.46 0.47 -12.83; Mo 4.46 0.47 -12.83; Mo 0.00 5.65 -12.41; Mo 0.00 -4.70 12.85"}, "run_times": ["relaxations with the learned potential PET-MAD, which propose the guest's sites, 3 runs (128 to 144 atoms): 82 to 168 s each on 16 vCPUs (AMD EPYC, Intel Xeon).", "r²SCAN relaxation, 14 runs (128 to 145 atoms): 177 to 4,428 s each on 8 vCPUs (AMD EPYC, AMD EPYC 9755, Intel Xeon).", "r²SCAN single point, with a search for lower electronic states, in the DFT code, 8 runs (128 to 145 atoms): 340 to 1,592 s each on 16 vCPUs (AMD EPYC, Intel Xeon, Intel Xeon 6975P-C).", "PBEsol stresses of the perfect crystal, for its lattice, in the DFT code (1 atoms): 5 s on 16 vCPUs (AMD EPYC).", "PBEsol single point, with a search for lower electronic states, in the DFT code, 2 runs (128 atoms): 144 to 184 s each on 16 vCPUs (AMD EPYC).", "RPBE stresses of the perfect crystal, for its lattice, in the DFT code (1 atoms): 4 s on 16 vCPUs (AMD EPYC).", "RPBE single point, with a search for lower electronic states, in the DFT code, 2 runs (128 atoms): 100 to 186 s each on 16 vCPUs (AMD EPYC).", "PBEsol single point, with a search for lower electronic states, in the DFT code, 3 runs (144 atoms): 23 to 35 s each on one H100.", "PBEsol single point, with a search for lower electronic states, in the DFT code, 2 runs (144 atoms): 23 to 28 s each on one H200.", "RPBE single point, with a search for lower electronic states, in the DFT code, 3 runs (144 atoms): 23 to 30 s each on one H100.", "RPBE single point, with a search for lower electronic states, in the DFT code, 2 runs (144 atoms): 20 to 29 s each on one H200.", "r²SCAN relaxation, in which at least one calculation stopped for want of memory: 480 s on 8 vCPUs (AMD EPYC).", "r²SCAN relaxation (144 atoms): 19 s on one H200.", "r²SCAN relaxation, 3 runs (144 atoms): 23 to 26 s each on one H100.", "r²SCAN single point, with a search for lower electronic states, in the DFT code (144 atoms): 61 s on one H200.", "r²SCAN single point, with a search for lower electronic states, in the DFT code, 2 runs (144 atoms): 76 to 79 s each on one H100."]}